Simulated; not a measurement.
{"formula": "Sr6Se5", "space_group": "C2/m", "property": "infrared spectrum", "method": {"name": "r²SCAN+rVV10, from the harmonic vibrations at Γ and the Born charges, with the response to a field in r²SCAN", "program": "dft", "known_error": "In our tests of r²SCAN on 200 measured infrared and Raman lines of 41 crystals, half of the frequencies were within 1.6% and nine in ten within 7%, soft ones worst, but no intensity was compared with a measurement."}, "notes": ["By symmetry, the optical modes are 7Ag + 8Bg, seen in Raman spectra alone; and 6Au + 9Bu, seen in infrared spectra alone.", "Only a few kinds of bond are examined in naming a mode's motion, so it may also stretch others.", "The lines are at their harmonic, transverse frequencies. Stability away from Γ wasn't calculated. Intensities are areas, averaged over directions and for a mole of the formula as it's written. A relative one has the largest as 100, and is null where symmetry forbids the line. Brackets give the direction of the field that is absorbed. Only the main shares of the kinetic energy are given."], "caution": "Some of these results are doubtful; see the notes after them.", "values": {"infrared_active_lines": 15, "strongest_line_cm-1": 145, "its_intensity_km_per_mol": 448, "total_intensity_km_per_mol": 2279, "highest_polar_longitudinal_frequency_cm-1": 188, "lines": [{"frequency_cm-1": 76, "symmetry": "Bg", "relative_intensity": null, "raman_active": true, "kinetic_energy": "Sr 83%, Se 17%"}, {"frequency_cm-1": 82, "symmetry": "Ag", "relative_intensity": null, "raman_active": true, "kinetic_energy": "Sr 83%, Se 17%"}, {"frequency_cm-1": 86, "symmetry": "Bu (⊥ b)", "relative_intensity": 9, "raman_active": false, "kinetic_energy": "Sr 62%, Se 38%"}, {"frequency_cm-1": 90, "symmetry": "Bg", "relative_intensity": null, "raman_active": true, "kinetic_energy": "Sr 54%, Se 46%"}, {"frequency_cm-1": 92, "symmetry": "Bu (⊥ b)", "relative_intensity": 7, "raman_active": false, "kinetic_energy": "Sr 68%, Se 32%"}, {"frequency_cm-1": 94, "symmetry": "Au (∥ b)", "relative_intensity": 7, "raman_active": false, "kinetic_energy": "Sr 72%, Se 28%"}, {"frequency_cm-1": 95, "symmetry": "Bg", "relative_intensity": null, "raman_active": true, "kinetic_energy": "Sr 60%, Se 40%"}, {"frequency_cm-1": 96, "symmetry": "Bu (⊥ b)", "relative_intensity": 4, "raman_active": false, "kinetic_energy": "Sr 84%, Se 16%"}, {"frequency_cm-1": 99, "symmetry": "Ag", "relative_intensity": null, "raman_active": true, "kinetic_energy": "Sr 79%, Se 21%"}, {"frequency_cm-1": 102, "symmetry": "Bg", "relative_intensity": null, "raman_active": true, "kinetic_energy": "Sr 87%"}, {"frequency_cm-1": 111, "symmetry": "Ag", "relative_intensity": null, "raman_active": true, "kinetic_energy": "Sr 87%"}, {"frequency_cm-1": 120, "symmetry": "Au (∥ b)", "relative_intensity": 0, "raman_active": false, "kinetic_energy": "Se 79%, Sr 21%"}, {"frequency_cm-1": 120, "symmetry": "Ag", "relative_intensity": null, "raman_active": true, "kinetic_energy": "Sr 62%, Se 38%"}, {"frequency_cm-1": 121, "symmetry": "Bu (⊥ b)", "relative_intensity": 2, "raman_active": false, "kinetic_energy": "Se 91%"}, {"frequency_cm-1": 125, "symmetry": "Bg", "relative_intensity": null, "raman_active": true, "kinetic_energy": "Se 81%, Sr 19%", "motion": "stretches Sr–Se"}, {"frequency_cm-1": 126, "symmetry": "Au (∥ b)", "relative_intensity": 26, "raman_active": false, "kinetic_energy": "Sr 54%, Se 46%"}, {"frequency_cm-1": 129, "symmetry": "Bg", "relative_intensity": null, "raman_active": true, "kinetic_energy": "Se 82%, Sr 18%", "motion": "stretches Sr–Se"}, {"frequency_cm-1": 130, "symmetry": "Au (∥ b)", "relative_intensity": 39, "raman_active": false, "kinetic_energy": "Sr 75%, Se 25%"}, {"frequency_cm-1": 131, "symmetry": "Bu (⊥ b)", "relative_intensity": 51, "raman_active": false, "kinetic_energy": "Se 72%, Sr 28%", "motion": "stretches Sr–Se"}, {"frequency_cm-1": 135, "symmetry": "Bu (⊥ b)", "relative_intensity": 43, "raman_active": false, "kinetic_energy": "Se 66%, Sr 34%", "motion": "stretches Sr–Se"}, {"frequency_cm-1": 139, "symmetry": "Ag", "relative_intensity": null, "raman_active": true, "kinetic_energy": "Se 70%, Sr 30%", "motion": "stretches Sr–Se"}, {"frequency_cm-1": 142, "symmetry": "Bu (⊥ b)", "relative_intensity": 97, "raman_active": false, "kinetic_energy": "Se 76%, Sr 24%", "motion": "stretches Sr–Se"}, {"frequency_cm-1": 145, "symmetry": "Bu (⊥ b)", "relative_intensity": 100, "raman_active": false, "kinetic_energy": "Se 53%, Sr 47%", "motion": "stretches Sr–Se"}, {"frequency_cm-1": 145, "symmetry": "Au (∥ b)", "relative_intensity": 92, "raman_active": false, "kinetic_energy": "Sr 62%, Se 38%", "motion": "stretches Sr–Se"}, {"frequency_cm-1": 148, "symmetry": "Bu (⊥ b)", "relative_intensity": 25, "raman_active": false, "kinetic_energy": "Se 70%, Sr 30%", "motion": "stretches Sr–Se"}, {"frequency_cm-1": 148, "symmetry": "Bg", "relative_intensity": null, "raman_active": true, "kinetic_energy": "Se 66%, Sr 34%", "motion": "stretches Sr–Se"}, {"frequency_cm-1": 150, "symmetry": "Ag", "relative_intensity": null, "raman_active": true, "kinetic_energy": "Sr 62%, Se 38%", "motion": "stretches Sr–Se"}, {"frequency_cm-1": 150, "symmetry": "Au (∥ b)", "relative_intensity": 5, "raman_active": false, "kinetic_energy": "Sr 59%, Se 41%", "motion": "stretches Sr–Se"}, {"frequency_cm-1": 152, "symmetry": "Bg", "relative_intensity": null, "raman_active": true, "kinetic_energy": "Se 56%, Sr 44%", "motion": "stretches Sr–Se"}, {"frequency_cm-1": 163, "symmetry": "Ag", "relative_intensity": null, "raman_active": true, "kinetic_energy": "Sr 97%"}]}, "structure": {"cell": {"a": 7.625, "b": 13.206, "c": 7.627, "beta": 109.5}, "sites": [["Sr", "4i", 0.252, 0, 0.7492], ["Sr", "8j", 0.2482, 0.3346, 0.7484], ["Se", "2a", 0, 0, 0], ["Se", "4g", 0, 0.3322, 0], ["Se", "4h", 0, 0.1665, 0.5]], "relaxed_in": "r²SCAN+rVV10", "starting_structure": "a guess, made by putting other elements into a known structure and scaling its cell"}, "ground_state": {"method": "r²SCAN+rVV10", "program": "dft", "energy_above_hull_meV_per_atom": 43, "magnetic_order": "none"}, "notes_on_the_results": {"notes": ["The second strongest line, at 142 cm⁻¹, is 97% as strong as the strongest, so a small error could make them change places.", "The Born charges, as means over directions and each element's atoms, are 2.20 for Sr and −2.64 for Se. A line's dipole needn't follow from the mean Born charges, since their principal values run from −3.24 to −2.21 for Se.", "The remaining notes are on the crystal's structure and ground state.", "In r²SCAN+rVV10, a gap as narrow as this crystal's is often half the real one, or less."]}, "run_times": {"this_property": ["r²SCAN+rVV10 finite-difference Γ-point phonons with their ground state (11 atoms, 96 k-points): 3.5 min on 16 vCPUs (Intel Xeon).", "r²SCAN DFPT permittivity and Born charges with their ground state (11 atoms, 96 k-points, further k-points of its own for the field's response): 89 s on 16 vCPUs (Intel Xeon).", "Together these used 80 vCPU-minutes."]}}